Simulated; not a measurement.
{"material": "amorphous Si₄₁Ta₃₆Mg₂₃ oxynitride with 7% N", "family": "silicate, aluminate and oxynitride glasses", "design": {"Al": 0, "Mg": 23, "Sr": 0, "La": 0, "Y": 0, "Sc": 0, "Ta": 36, "Ti": 0, "nitrogen": 7}, "nominal_atomic_percent": {"Si": 14.22, "Ta": 12.48, "Mg": 7.97, "O": 60.75, "N": 4.57}, "method": "One small cell of this glass, which a learned potential quenched from the melt. r²SCAN in the DFT code relaxed the atoms without spin, in a cell whose volume the potential had set, and HSE06 was run on the result. A gap lies between a cell's highest filled and lowest empty levels at Γ, so tail and defect states count. The formation energy is from the elements' crystals and O₂ and N₂ molecules, with no correction. The quench is many orders of magnitude faster than any real melt's, and the glass has no hydrogen or pores, so a deposited film may be denser or lighter. This composition may crystallise, unmix or lose nitrogen when it is really melted.", "check_against_measurements": "None of these values has been checked against measurements.", "atoms_in_the_cell": {"Mg": 6, "N": 3, "O": 51, "Si": 11, "Ta": 11}, "shows_crystalline_order": false, "formation_energy_ev_per_atom": -2.808, "r2scan_gap_ev": 2.827, "hse06_gap_ev": 3.771, "relaxation": {"converged": true, "steps": 11, "energy_change_ev": -0.285, "largest_force_left_ev_per_angstrom": 0.04}, "structure_from_the_learned_potential": {"cubic_cell_side_angstrom": 10.469, "positions_angstrom": {"Mg": [[8.245, 8.468, 1.147], [0.484, 7.058, 7.564], [0.681, 0.449, 7.104], [5.029, 5.051, 7.572], [5.355, 6.0, 10.374], [4.728, 6.693, 2.769]], "N": [[0.997, 5.81, 3.166], [8.941, 6.881, 7.509], [10.285, 9.128, 7.809]], "O": [[5.842, 7.713, 5.251], [8.089, 4.152, 1.532], [4.651, 3.24, 1.304], [3.818, 4.943, 3.213], [3.543, 1.362, 5.466], [4.348, 7.465, 0.868], [2.265, 7.281, 8.647], [2.59, 0.191, 7.716], [1.179, 5.962, 6.046], [7.372, 2.856, 5.351], [7.811, 1.263, 8.3], [7.32, 4.914, 6.778], [8.383, 8.907, 5.653], [0.543, 1.407, 5.431], [5.098, 2.704, 3.83], [3.788, 5.22, 9.275], [0.512, 0.261, 0.955], [3.702, 8.474, 6.68], [5.391, 0.952, 7.193], [9.725, 3.121, 7.656], [8.168, 9.099, 2.951], [8.544, 10.044, 10.205], [4.048, 2.355, 9.378], [10.044, 8.035, 0.253], [9.641, 4.297, 5.483], [7.663, 5.155, 4.015], [1.978, 0.158, 3.357], [6.254, 6.282, 8.612], [1.985, 2.745, 7.386], [2.632, 2.638, 2.8], [6.341, 6.004, 1.809], [1.545, 5.788, 0.3], [3.96, 10.065, 1.31], [1.121, 5.069, 8.358], [6.086, 1.246, 0.04], [8.943, 6.539, 1.99], [7.391, 9.081, 7.99], [1.86, 3.74, 5.058], [1.519, 8.194, 2.038], [4.045, 5.879, 6.127], [10.461, 1.053, 8.862], [6.325, 0.286, 4.692], [8.858, 2.688, 10.147], [6.317, 3.791, 9.994], [1.969, 9.45, 9.949], [4.762, 3.287, 6.723], [6.457, 9.064, 0.46], [4.888, 9.585, 9.042], [8.396, 5.134, 9.419], [3.378, 7.325, 4.249], [5.523, 8.606, 2.87]], "Si": [[9.173, 2.038, 8.706], [2.282, 5.754, 9.305], [5.25, 2.601, 10.439], [7.747, 5.481, 2.413], [4.298, 7.397, 5.63], [4.076, 3.388, 2.788], [8.041, 4.351, 5.402], [5.086, 8.857, 1.308], [8.725, 8.514, 7.213], [7.748, 5.894, 8.082], [7.925, 3.955, 10.409]], "Ta": [[6.791, 10.339, 9.282], [0.67, 4.056, 6.724], [0.46, 6.667, 1.584], [3.674, 1.886, 7.583], [10.387, 9.697, 9.757], [5.734, 1.94, 5.491], [2.05, 9.909, 1.613], [3.245, 9.03, 8.468], [6.986, 9.045, 4.321], [2.047, 1.75, 4.431], [2.276, 5.618, 4.479]]}}, "structure_relaxed_by_dft": {"cubic_cell_side_angstrom": 10.469, "positions_angstrom": {"Mg": [[8.266, 8.453, 1.148], [0.438, 7.024, 7.552], [0.652, 0.467, 7.108], [5.012, 5.067, 7.561], [5.34, 6.036, 10.384], [4.766, 6.744, 2.817]], "N": [[1.015, 5.75, 3.115], [8.888, 6.9, 7.495], [10.24, 9.137, 7.807]], "O": [[5.837, 7.59, 5.121], [8.088, 4.146, 1.55], [4.662, 3.274, 1.31], [3.824, 4.984, 3.207], [3.536, 1.39, 5.451], [4.35, 7.469, 0.903], [2.259, 7.28, 8.548], [2.593, 0.188, 7.679], [1.144, 5.948, 5.998], [7.355, 2.833, 5.397], [7.861, 1.23, 8.351], [7.311, 4.892, 6.797], [8.286, 8.958, 5.689], [0.563, 1.485, 5.466], [5.088, 2.782, 3.841], [3.775, 5.24, 9.259], [0.519, 0.224, 0.981], [3.834, 8.466, 6.696], [5.35, 0.92, 7.11], [9.747, 3.103, 7.674], [8.132, 8.993, 2.978], [8.565, 10.036, 10.244], [4.108, 2.371, 9.38], [10.05, 8.015, 0.225], [9.642, 4.283, 5.486], [7.66, 5.13, 4.033], [1.998, 0.137, 3.374], [6.233, 6.275, 8.609], [2.015, 2.755, 7.403], [2.622, 2.669, 2.803], [6.378, 6.059, 1.851], [1.529, 5.83, 0.241], [3.932, 10.08, 1.251], [1.104, 5.065, 8.312], [6.107, 1.246, 0.063], [8.981, 6.506, 2.003], [7.352, 9.067, 8.046], [1.917, 3.75, 5.06], [1.489, 8.18, 2.055], [4.01, 5.872, 6.128], [0.018, 1.039, 8.907], [6.333, 0.337, 4.585], [8.896, 2.708, 10.172], [6.345, 3.794, 10.005], [1.966, 9.401, 9.94], [4.757, 3.282, 6.721], [6.456, 9.041, 0.473], [4.851, 9.581, 9.088], [8.398, 5.166, 9.445], [3.323, 7.335, 4.27], [5.469, 8.69, 2.875]], "Si": [[9.218, 2.03, 8.752], [2.271, 5.779, 9.242], [5.294, 2.612, 10.466], [7.761, 5.468, 2.435], [4.308, 7.361, 5.618], [4.048, 3.433, 2.783], [8.04, 4.329, 5.425], [5.054, 8.883, 1.306], [8.675, 8.526, 7.223], [7.73, 5.891, 8.093], [7.947, 3.964, 10.422]], "Ta": [[6.855, 10.319, 9.353], [0.687, 4.011, 6.696], [0.467, 6.644, 1.572], [3.725, 1.912, 7.599], [10.425, 9.654, 9.739], [5.722, 1.923, 5.425], [2.041, 9.894, 1.63], [3.257, 9.051, 8.428], [6.941, 9.047, 4.312], [2.056, 1.74, 4.418], [2.267, 5.633, 4.475]]}}, "run_times": ["a learned potential's quench at 7 K/ps in LAMMPS, 4 melts to a run, 4 runs (401 to 404 atoms): 2,762 to 2,803 s each on 4 vCPUs (AMD EPYC).", "a learned potential's quench of 6 small cells in LAMMPS (81 atoms): 350 s on 4 vCPUs (AMD EPYC).", "r²SCAN relaxation, 6 runs (77 to 82 atoms): 67 to 147 s each on 16 vCPUs (AMD EPYC, Intel Xeon).", "r²SCAN single point, 6 runs (77 to 82 atoms): 8 to 13 s each on 16 vCPUs (Intel Xeon).", "HSE06 single point, 6 runs (77 to 82 atoms): 22 to 29 s each on 16 vCPUs (Intel Xeon)."]}